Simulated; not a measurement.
{"material": "P4/nmm LaSF(001) on Fd-3m MgAl₂O₄(100)", "family": "junctions of semiconductors and insulators", "design": {"substrate": "MgAl2O4", "film": "LaSF", "fit": 1}, "method": "One abrupt interface between two stoichiometric slabs in vacuum, at 0 K, with the film strained to the substrate. Indices are on the axes of each space group's standard setting. Each crystal was relaxed beforehand in r²SCAN+rVV10 in VASP. The learned potential PET-MAD ranked its faces and endings, and with D3 chose the arrangement, and but for magnetic metals and some other magnets set the film's thinning and inner displacements and each slab's far face, which DFT holds as they are. r²SCAN+rVV10 in our DFT code (PAW, 480 eV, dipole correction) relaxed up to 6 Å on each side of the interface, and the same atoms of each slab alone, for up to three pairs of endings. The values are those of the pair with the highest work of separation less the cost of its two cuts, which is the potential's less what the bare slabs gain in DFT. That pair's bare substrate is then looked up in a table, made once beforehand, of the slabs that this library's calculations relaxed for the same cut of that face. The lowest in the same cell and on the same k-mesh is taken, unless one on another mesh, or in a smaller cell that tiles this one, is clearly lower. Any with more paired anions is passed over. The table's slab is run as it stands, in this cell and on this k-mesh, and here it's 0.81 J/m² lower than the search's own. So the work of separation, the substrate's bare levels and the dipole are that slab's. The bare film is the search's own, and may not be its lowest. The field that carries the joined cell's band edges to the interface is still fitted with the search's own slab. Band edges are those of the unstrained bulk crystals in HSE06, plus any spin–orbit shift, lined up by the atoms' potentials in each slab's middle, and followed to the interface along any field there. The spin–orbit shifts of LaSF are from r²SCAN in VASP.", "check_against_measurements": {"summary": "The valence offsets were compared with published measurements on 103 pairs, whatever face was measured, and the conduction offsets on 40, many of them derived from measured gaps. They were 0.91 and 0.93 eV off (root mean square). Half of the valence offsets were within 0.38 eV, but 19 missed by over 1 eV, and the worst by 3.9 eV. Sorted afterwards, those with a face that is said to be made neutral by a partly filled plane, or with a warning of a field, did no better than predicting no change, and those with a gap of over 6 eV were about 1.2 eV off. The work and the dipole are unchecked. About a fifth of the library was added after this comparison: most of its magnets, ordered alloys and semimetals, every crystal of over 24 atoms, and those with Pr, Nd or a noble gas.", "properties": {"valence offset": {"bar": "missed, with a mean error in a change of 0.92 eV, against a bar of 0.35 and 1.76 for predicting no change", "least_change_taken_as_resolved": "0.95 eV"}, "conduction offset": {"bar": "missed, with a mean error in a change of 0.70 eV, against a bar of 0.35 and 1.42 for predicting no change", "least_change_taken_as_resolved": "0.95 eV"}}}, "known_limit": "Our DFT code often warns that a k-mesh, which is shifted off Γ, lacks the crystal's symmetry. For 107 bulk crystals with that warning, the HSE06 gaps were within 0.1 eV of VASP's. Its effect on the slabs is untested.", "warnings": ["Nothing tests how far the two crystals would react in time, or whether this interface could be grown. Other faces, endings or oxygen contents can give very different values."], "caution": "Some of these results are doubtful; see the notes after them.", "substrate": {"formula": "MgAl2O4", "space_group": "Fd-3m", "lattice_lengths_A": [8.062, 8.062, 8.062], "face": "(100)", "cells_in_the_ending": 1, "outer_planes_before_relaxing": "AlO₂, Mg at 1.1 Å, Al₂O₄ at 2.1 Å (the cut goes through a plane of Al₂O₄, and leaves it partly filled, with AlO₂)", "on_the_relaxed_bare_face": "each element's outermost atom lies at a depth of 0.0 Å for O, 1.0 Å for Al and 1.2 Å for Mg", "hse06_gap_eV": 7.27, "r2scan_rvv10_gap_without_spin_orbit_coupling_eV": 6.22, "spin_orbit_coupling_included": false, "bare_ionisation_energy_eV": 8.99, "bare_electron_affinity_eV": 1.72}, "film": {"formula": "LaSF", "space_group": "P4/nmm", "lattice_lengths_A": [4.039, 4.039, 6.932], "face": "(001)", "cells_in_the_ending": 1, "outer_planes_before_relaxing": "S, La at 0.8 Å, F₂ at 2.4 Å", "on_the_relaxed_bare_face": "each element's outermost atom lies at a depth of 0.0 Å for S, 0.9 Å for La and 2.5 Å for F", "note": "The lattice lengths are the unstrained crystal's, and the bare levels the strained film's.", "hse06_gap_eV": 2.35, "r2scan_rvv10_gap_without_spin_orbit_coupling_eV": 1.82, "spin_orbit_coupling_included": true, "bare_ionisation_energy_eV": 7.0, "bare_electron_affinity_eV": 4.65}, "fit": "2 cells of LaSF(001) on 1 of MgAl₂O₄(100), with [1-10] along [011], in 32.5 Å² and 99 atoms; the film is strained by −0.2% and −0.2% in the plane and +0.3% along its normal", "values": {"valence_offset_eV": null, "conduction_offset_eV": null, "work_of_separation_J_per_m2": null, "shortest_distance_across_A": null, "interface_dipole_eV": null, "alignment": null}, "standard_errors": {}, "definitions": {"valence_offset_eV": "The film's valence edge less the substrate's.", "conduction_offset_eV": "The film's conduction edge less the substrate's.", "work_of_separation_J_per_m2": "The energy to part the interface into two relaxed slabs, with the film still strained.", "shortest_distance_across_A": "The shortest distance between an atom of the substrate and one of the film.", "interface_dipole_eV": "How far joining raises the film's levels against the substrate's, from where a common vacuum level puts them."}, "search": ["MgAl₂O₄ ends, before relaxing and in one cell of its face, in AlO₂, Mg at 1.1 Å, Al₂O₄ at 2.1 Å (the cut goes through a plane of Al₂O₄, and leaves it partly filled, with AlO₂)", "LaSF ends, before relaxing and in one cell of its face, in S, La at 0.8 Å, F₂ at 2.4 Å"], "other_endings": [], "bonding": null, "structure": {"cell_A": [[5.7, 0.0, 0.0], [0.0, 5.7, 0.0], [0.0, 0.0, 53.76]], "symbols": "O Al O Mg O O Al Al O O Mg O O Al Al O O Mg O O Al Al O O Mg O O Al Al O O Mg O O Al Al O O Mg O O Al Al O O Mg O O Al Al O O Mg O O Al Al O O Mg O Al O S La F F La S S La F F La S S La F F La S S La F F La S S La F F La S S La F F La S", "substrate_atoms": 63, "positions_from_the_learned_potential_A": [[1.28, 3.2, 7.43], [5.66, 3.94, 8.07], [4.09, 4.57, 7.98], [2.75, 3.1, 8.61], [5.61, 1.12, 9.68], [0.09, 4.37, 9.81], [4.18, 5.61, 9.72], [1.35, 0.05, 10.04], [2.71, 4.44, 10.05], [2.79, 1.27, 9.78], [0.01, 2.7, 10.85], [1.56, 0.08, 11.85], [4.09, 0.01, 11.73], [2.87, 1.45, 11.87], [2.83, 4.28, 11.89], [4.12, 2.85, 11.97], [1.57, 2.84, 11.99], [5.64, 5.7, 12.89], [2.85, 4.12, 13.79], [2.85, 1.58, 13.79], [1.43, 2.85, 13.89], [4.28, 2.85, 13.89], [0.0, 1.58, 14.0], [5.7, 4.12, 14.0], [2.85, -0.0, 14.9], [4.43, 2.85, 15.8], [1.27, 2.85, 15.8], [-0.0, 4.28, 15.91], [-0.0, 1.43, 15.91], [1.27, -0.0, 16.02], [4.43, -0.0, 16.02], [2.85, 2.85, 16.92], [5.7, 1.27, 17.82], [5.7, 4.43, 17.82], [4.28, -0.0, 17.92], [1.43, -0.0, 17.92], [2.85, 4.43, 18.03], [2.85, 1.27, 18.03], [5.7, 2.85, 18.93], [1.58, -0.0, 19.83], [4.12, -0.0, 19.83], [2.85, 1.43, 19.94], [2.85, 4.28, 19.94], [4.12, 2.85, 20.05], [1.58, 2.85, 20.05], [5.7, 5.65, 20.95], [2.85, 4.12, 21.86], [2.86, 1.58, 21.84], [1.43, 2.85, 21.96], [4.27, 2.86, 21.95], [5.7, 1.58, 21.98], [0.01, 4.08, 22.09], [2.91, 0.01, 22.98], [4.42, 2.78, 23.92], [1.27, 2.76, 23.86], [5.66, 4.22, 24.08], [5.66, 1.35, 23.78], [1.29, 0.04, 24.09], [4.53, 5.67, 23.99], [2.83, 2.66, 25.09], [0.37, 4.22, 25.9], [1.51, 5.6, 25.87], [2.76, 1.08, 26.15], [0.13, 3.98, 46.33], [2.98, 3.98, 45.42], [1.55, 5.4, 43.81], [1.55, 2.55, 43.81], [0.12, 3.98, 42.2], [2.97, 3.98, 41.37], [0.12, 3.98, 39.27], [2.97, 3.98, 38.44], [1.54, 5.4, 36.84], [1.54, 2.55, 36.84], [0.12, 3.98, 35.25], [2.97, 3.98, 34.42], [0.12, 3.98, 32.31], [2.97, 3.98, 31.5], [1.54, 5.37, 29.86], [1.54, 2.58, 29.87], [0.09, 3.95, 28.19], [2.97, 4.03, 27.26], [2.98, 1.13, 46.33], [0.12, 1.13, 45.42], [4.4, 2.55, 43.81], [4.4, 5.4, 43.81], [2.97, 1.12, 42.2], [0.12, 1.13, 41.37], [2.97, 1.13, 39.27], [0.12, 1.13, 38.44], [4.4, 2.55, 36.84], [4.4, 5.4, 36.84], [2.97, 1.13, 35.25], [0.12, 1.13, 34.42], [2.97, 1.13, 32.31], [0.13, 1.12, 31.49], [4.41, 2.58, 29.86], [4.4, 5.37, 29.87], [2.99, 1.16, 28.37], [0.1, 1.12, 27.36]], "relaxed_positions_A": [[1.28, 3.2, 7.43], [5.66, 3.94, 8.07], [4.09, 4.57, 7.98], [2.75, 3.1, 8.61], [5.61, 1.12, 9.68], [0.09, 4.37, 9.81], [4.18, 5.61, 9.72], [1.35, 0.05, 10.04], [2.71, 4.44, 10.05], [2.79, 1.27, 9.78], [0.01, 2.7, 10.85], [1.56, 0.08, 11.85], [4.09, 0.01, 11.73], [2.87, 1.45, 11.87], [2.83, 4.28, 11.89], [4.12, 2.85, 11.97], [1.57, 2.84, 11.99], [5.64, 5.7, 12.89], [2.85, 4.12, 13.79], [2.85, 1.58, 13.79], [1.43, 2.85, 13.89], [4.28, 2.85, 13.89], [0.0, 1.58, 14.0], [5.7, 4.12, 14.0], [2.85, 0.0, 14.9], [4.43, 2.85, 15.8], [1.27, 2.85, 15.8], [0.0, 4.28, 15.91], [0.0, 1.43, 15.91], [1.27, 0.0, 16.02], [4.43, 0.0, 16.02], [2.85, 2.85, 16.92], [5.7, 1.27, 17.82], [5.7, 4.43, 17.82], [4.28, 0.0, 17.92], [1.43, 0.0, 17.92], [2.85, 4.43, 18.03], [2.85, 1.27, 18.03], [5.7, 2.85, 18.93], [1.58, 0.0, 19.83], [4.12, 0.0, 19.83], [2.85, 1.43, 19.94], [2.85, 4.28, 19.94], [4.12, 2.85, 20.05], [1.58, 2.85, 20.05], [5.7, 5.65, 20.95], [2.85, 4.12, 21.86], [2.86, 1.57, 21.85], [1.43, 2.85, 21.97], [4.27, 2.86, 21.95], [5.7, 1.57, 21.99], [0.01, 4.08, 22.1], [2.91, 0.0, 23.0], [4.42, 2.78, 23.93], [1.27, 2.75, 23.88], [5.66, 4.21, 24.09], [5.66, 1.34, 23.79], [1.29, 0.03, 24.11], [4.54, 5.66, 24.0], [2.83, 2.67, 25.1], [0.36, 4.22, 25.92], [1.5, 5.6, 25.89], [2.75, 1.09, 26.17], [0.13, 3.99, 46.32], [2.98, 3.98, 45.42], [1.55, 5.41, 43.81], [1.55, 2.55, 43.81], [0.12, 3.98, 42.2], [2.97, 3.98, 41.37], [0.12, 3.98, 39.27], [2.97, 3.98, 38.44], [1.55, 5.41, 36.84], [1.55, 2.56, 36.84], [0.12, 3.98, 35.25], [2.97, 3.98, 34.42], [0.12, 3.98, 32.31], [2.97, 3.99, 31.5], [1.54, 5.38, 29.88], [1.54, 2.59, 29.89], [0.09, 3.96, 28.21], [2.96, 4.03, 27.29], [2.98, 1.14, 46.32], [0.13, 1.13, 45.42], [4.4, 2.56, 43.81], [4.4, 5.4, 43.81], [2.97, 1.13, 42.2], [0.12, 1.13, 41.37], [2.97, 1.13, 39.27], [0.12, 1.13, 38.44], [4.4, 2.56, 36.84], [4.4, 5.41, 36.84], [2.97, 1.13, 35.25], [0.12, 1.13, 34.42], [2.97, 1.13, 32.31], [0.13, 1.13, 31.48], [4.41, 2.59, 29.87], [4.4, 5.38, 29.89], [2.98, 1.16, 28.39], [0.11, 1.12, 27.39]], "largest_force_eV_per_A": 0.065}, "notes_on_the_results": {"warnings": ["MgAl₂O₄'s bare levels, and so the dipole, are those of its partly filled plane, and may be far from a real surface's. So may the line-up, where the crystals hardly bond.", "Alone, the slab of MgAl₂O₄ has rearranged, moving an atom of O by 2.8 Å. Its bare levels are that slab's, and the work is measured against it.", "The method joins the film to the table's slab again only where under 0.5 J/m² of work is left, so this joined cell is the search's own, and may not be the lowest. A lower one would have a higher work, and could have another line-up and dipole.", "The comparison with measurements had each search's own bare slabs and joined cell, so it doesn't test a work that is found this way."], "why_null": "Values of valence_offset_eV, conduction_offset_eV, work_of_separation_J_per_m2, shortest_distance_across_A, interface_dipole_eV, alignment and bonding that aren't known to be sound are left out."}, "run_times": ["structure search with the learned potential PET-MAD and D3 (99 atoms): 280 s on 16 vCPUs (AMD EPYC).", "r²SCAN+rVV10 potentials and edges of a bulk crystal in our DFT code, 2 runs (6 to 14 atoms): 4 to 9 s each on 16 vCPUs (AMD EPYC, Intel Xeon).", "HSE06 band edges of a bulk crystal in our DFT code, 2 runs (6 to 14 atoms): 11 to 19 s each on 16 vCPUs (Intel Xeon).", "r²SCAN+rVV10 relaxation of a slab in our DFT code, 3 runs (36 to 99 atoms): 38 to 206 s each on 16 vCPUs (Intel Xeon).", "r²SCAN+rVV10 single point of a slab in our DFT code, 3 runs (36 to 99 atoms): 34 to 129 s each on 16 vCPUs (Intel Xeon).", "r²SCAN+rVV10 single point of the table's slab in our DFT code (63 atoms): 21 s on 16 vCPUs (AMD EPYC).", "HSE06 band edges of MgAl₂O₄, at listed points and over the zone, in our DFT code (14 atoms): 17 s on 16 vCPUs (AMD EPYC).", "HSE06 band edges of LaSF, at listed points and over the zone, in our DFT code (6 atoms): 13 s on 16 vCPUs (Intel Xeon)."]}